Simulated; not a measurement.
{"formula": "BaNi6B4", "space_group": "P-3m1", "property": "Bader charges", "method": {"name": "r²SCAN, with Bader's analysis of the density", "program": "our DFT code", "known_error": "In our tests on over 100 crystals, our DFT code's and VASP's mean charges of an element differed by 0.01 e in the median, and by about 0.3 e at most, in perchlorates, where our DFT code's match a calculation with all the electrons."}, "notes": ["A Bader charge is not an oxidation state: in a salt it's usually smaller, and in an alloy it also counts how the atoms share the space.", "Our own script averages the atoms' charges, and gives any maximum of the density on a bond between two like atoms of a non-metal or metalloid to those atoms.", "Electrons between the atoms, as in an electride, count as an atom's unless the density has a maximum there."], "structure": {"cell": {"a": 5.73, "c": 4.761}, "sites": [["Ba", "1a", 0, 0, 0], ["Ni", "6i", 0.4767, 0.5233, 0.2536], ["B", "2d", "1/3", "2/3", 0.5708], ["B", "2d", "1/3", "2/3", 0.932]], "relaxed_in": "r²SCAN", "starting_structure": "a guess, made by putting other elements into another crystal's structure, and relaxing or resizing it with learned potentials"}, "values": {"mean_charges_e": {"Ba": 1.28, "Ni": 0.01, "B": -0.33}, "mean_basin_volumes_Å3": {"Ba": 24.4, "Ni": 12.7, "B": 8.6}}, "ground_state": {"method": "r²SCAN", "program": "our DFT code", "energy_above_hull_meV_per_atom": 59, "magnetic_order": "none"}, "run_times": {"this_property": ["Our DFT code, r²SCAN single point with Bader charges (11 atoms, 825 k-points): 37 s on 4 vCPUs (AMD EPYC)."]}}